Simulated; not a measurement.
{"material": "P6₃/mmc GaS(0001) on P-3m1 SrZn₂P₂(0001)", "family": "junctions of semiconductors and insulators", "design": {"substrate": "SrZn2P2", "film": "GaS", "fit": 1}, "method": "One abrupt interface between two stoichiometric slabs in vacuum, at 0 K, with the film strained to the substrate. Indices are on the axes of each space group's standard setting. Each crystal was relaxed beforehand in r²SCAN+rVV10 in VASP. The learned potential PET-MAD ranked its faces and endings, and with D3 chose the arrangement, and but for magnetic metals and some other magnets set the film's thinning and inner displacements and each slab's far face, which DFT holds as they are. r²SCAN+rVV10 in our DFT code (PAW, 480 eV, dipole correction) relaxed up to 6 Å on each side of the interface, and the same atoms of each slab alone, for up to three pairs of endings. The values are those of the pair with the highest work of separation less the cost of its two cuts, which is the potential's less what the bare slabs gain in DFT. Band edges are those of the unstrained bulk crystals in HSE06, plus any spin–orbit shift from r²SCAN in VASP, lined up by the atoms' potentials in each slab's middle, and followed to the interface along any field there.", "check_against_measurements": {"summary": "The valence offsets were compared with published measurements on 103 pairs, whatever face was measured, and the conduction offsets on 40, many of them derived from measured gaps. They were 0.91 and 0.93 eV off (root mean square). Half of the valence offsets were within 0.38 eV, but 19 missed by over 1 eV, and the worst by 3.9 eV. Sorted afterwards, those with a face that is said to be made neutral by a partly filled plane, or with a warning of a field, did no better than predicting no change, and those with a gap of over 6 eV were about 1.2 eV off. The work and the dipole are unchecked. About a fifth of the library was added after this comparison: most of its magnets, ordered alloys and semimetals, every crystal of over 24 atoms, and those with Pr, Nd or a noble gas.", "properties": {"valence offset": {"bar": "missed, with a mean error in a change of 0.92 eV, against a bar of 0.35 and 1.76 for predicting no change", "least_change_taken_as_resolved": "0.95 eV"}, "conduction offset": {"bar": "missed, with a mean error in a change of 0.70 eV, against a bar of 0.35 and 1.42 for predicting no change", "least_change_taken_as_resolved": "0.95 eV"}}}, "warnings": ["Nothing tests how far the two crystals would react in time, or whether this interface could be grown. Other faces, endings or oxygen contents can give very different values."], "substrate": {"formula": "SrZn2P2", "space_group": "P-3m1", "lattice_lengths_A": [4.068, 4.068, 7.079], "face": "(0001)", "cells_in_the_ending": 1, "outer_planes_before_relaxing": "Zn, P at 0.7 Å, Sr at 2.6 Å", "on_the_relaxed_bare_face": "each element's outermost atom lies at a depth of 0.0 Å for Zn, 0.3 Å for P and 2.4 Å for Sr", "hse06_gap_eV": 1.45, "r2scan_rvv10_gap_without_spin_orbit_coupling_eV": 1.05, "spin_orbit_coupling_included": true, "bare_ionisation_energy_eV": 5.01, "bare_electron_affinity_eV": 3.57}, "film": {"formula": "GaS", "space_group": "P6_3/mmc", "lattice_lengths_A": [3.578, 3.578, 15.471], "face": "(0001)", "cells_in_the_ending": 1, "outer_planes_before_relaxing": "S, Ga at 1.1 Å", "on_the_relaxed_bare_face": "each element's outermost atom lies at a depth of 0.0 Å for S and 1.1 Å for Ga", "note": "The lattice lengths are the unstrained crystal's, and the bare levels the strained film's.", "hse06_gap_eV": 2.28, "r2scan_rvv10_gap_without_spin_orbit_coupling_eV": 1.82, "spin_orbit_coupling_included": true, "bare_ionisation_energy_eV": 6.04, "bare_electron_affinity_eV": 3.76}, "fit": "4 cells of GaS(0001) on 3 of SrZn₂P₂(0001), with [2-1-10] along [1-100], in 43.0 Å² and 108 atoms; the film is strained by −1.6% and −1.6% in the plane and +1.2% along its normal", "values": {"valence_offset_eV": -1.45, "conduction_offset_eV": -0.62, "work_of_separation_J_per_m2": 0.29, "shortest_distance_across_A": 2.97, "interface_dipole_eV": -0.43, "alignment": "staggered (type II), with the lower conduction edge in GaS and the higher valence edge in SrZn₂P₂"}, "standard_errors": {}, "definitions": {"valence_offset_eV": "The film's valence edge less the substrate's.", "conduction_offset_eV": "The film's conduction edge less the substrate's.", "work_of_separation_J_per_m2": "The energy to part the interface into two relaxed slabs, with the film still strained.", "shortest_distance_across_A": "The shortest distance between an atom of the substrate and one of the film.", "interface_dipole_eV": "How far joining raises the film's levels against the substrate's, from where a common vacuum level puts them."}, "search": ["the learned potential PET-MAD, with D3's dispersion, relaxed 32 placings, and has a work of separation of 0.38 J/m² for this one", "SrZn₂P₂ ends, before relaxing and in one cell of its face, in Zn, P at 0.7 Å, Sr at 2.6 Å", "GaS ends, before relaxing and in one cell of its face, in S, Ga at 1.1 Å"], "other_endings": [], "bonding": "shortest distance across 2.97 Å (S–Zn, the film's atom first); contacts within 1.17 times their covalent radii and 0.7 Å of both atoms' shortest: none", "structure": {"cell_A": [[0.0, 7.046, 0.0], [-6.102, -3.523, 0.0], [0.0, 0.0, 64.0]], "symbols": "Zn P Sr P Zn Zn P Sr P Zn Zn P Sr P Zn Zn P Sr P Zn Zn P Sr P Zn Zn P Sr P Zn Zn P Sr P Zn Zn P Sr P Zn Zn P Sr P Zn Zn P Sr P Zn Zn P Sr P Zn Zn P Sr P Zn S Ga Ga S S Ga Ga S S Ga Ga S S Ga Ga S S Ga Ga S S Ga Ga S S Ga Ga S S Ga Ga S S Ga Ga S S Ga Ga S S Ga Ga S S Ga Ga S", "substrate_atoms": 60, "positions_from_the_learned_potential_A": [[-2.04, 1.18, 7.33], [-4.07, 2.35, 7.68], [-4.07, 0.0, 9.74], [-2.03, 1.17, 11.68], [-4.07, 2.35, 12.34], [-2.03, 1.17, 14.19], [-4.07, 2.35, 14.85], [-4.07, 0.0, 16.8], [-2.03, 1.17, 18.76], [-4.07, 2.35, 19.42], [-2.03, 1.17, 21.26], [-4.07, 2.35, 21.93], [-4.07, 0.0, 23.88], [-2.03, 1.17, 25.83], [-4.07, 2.35, 26.5], [-2.03, 1.17, 28.34], [-4.07, 2.35, 29.0], [-4.08, -0.01, 30.97], [-2.03, 1.18, 32.95], [-4.07, 2.35, 33.36], [-4.07, -2.35, 7.33], [-0.0, 2.35, 7.68], [-0.0, 0.0, 9.74], [-4.07, -2.35, 11.68], [-0.0, 2.35, 12.34], [-4.07, -2.35, 14.19], [-0.0, 2.35, 14.85], [0.0, 0.0, 16.8], [-4.07, -2.35, 18.76], [-0.0, 2.35, 19.42], [-4.07, -2.35, 21.26], [-0.0, 2.35, 21.93], [0.0, 0.0, 23.88], [-4.07, -2.35, 25.83], [-0.0, 2.35, 26.5], [-4.07, -2.35, 28.34], [-0.0, 2.35, 29.0], [-0.0, 0.01, 30.97], [-4.08, -2.35, 32.95], [-0.0, 2.35, 33.53], [-0.0, 4.7, 7.33], [-2.04, -1.17, 7.68], [-2.04, 3.52, 9.74], [-0.0, 4.7, 11.68], [-2.03, 5.87, 12.34], [-0.0, 4.7, 14.19], [-2.03, 5.87, 14.85], [-2.03, 3.52, 16.8], [-0.0, 4.7, 18.76], [-2.03, 5.87, 19.42], [-0.0, 4.7, 21.26], [-2.03, 5.87, 21.93], [-2.03, 3.52, 23.88], [-0.0, 4.7, 25.83], [-2.03, 5.87, 26.5], [-0.0, 4.7, 28.34], [-2.03, 5.87, 29.0], [-2.02, 3.52, 30.97], [-6.1, 1.17, 32.95], [-2.04, 5.87, 33.35], [-6.1, 2.41, 56.67], [-5.08, 0.65, 55.57], [-5.07, 0.65, 53.12], [-6.09, 2.41, 52.03], [-5.07, 0.65, 48.84], [-6.09, 2.41, 47.74], [-6.09, 2.41, 45.3], [-5.08, 0.65, 44.2], [-6.1, 2.41, 41.01], [-5.08, 0.64, 39.91], [-5.1, 0.65, 37.47], [-0.0, 5.95, 36.37], [-6.1, -1.11, 56.67], [-5.08, -2.87, 55.57], [-5.07, -2.87, 53.12], [-6.09, -1.11, 52.03], [-5.07, -2.87, 48.84], [-6.09, -1.11, 47.74], [-6.09, -1.11, 45.3], [-5.08, -2.87, 44.2], [-6.1, -1.12, 41.01], [-5.08, -2.87, 39.91], [-5.07, -2.87, 37.47], [-0.0, 2.4, 36.32], [-3.05, 4.17, 56.67], [-2.03, 2.41, 55.57], [-2.02, 2.41, 53.12], [-3.04, 4.17, 52.03], [-2.02, 2.41, 48.84], [-3.04, 4.17, 47.74], [-3.04, 4.17, 45.3], [-2.03, 2.41, 44.2], [-3.04, 4.17, 41.01], [-2.02, 2.4, 39.91], [-2.03, 2.39, 37.47], [-3.03, 4.16, 36.37], [-3.05, 0.65, 56.67], [-2.03, -1.11, 55.57], [-2.02, -1.11, 53.12], [-3.04, 0.65, 52.03], [-2.02, -1.11, 48.84], [-3.04, 0.65, 47.74], [-3.04, 0.65, 45.3], [-2.03, -1.11, 44.2], [-3.04, 0.65, 41.01], [-2.03, -1.12, 39.92], [-2.03, -1.11, 37.49], [-3.07, 0.63, 36.37]], "relaxed_positions_A": [[-2.04, 1.18, 7.33], [-4.07, 2.35, 7.68], [-4.07, 0.0, 9.74], [-2.03, 1.17, 11.68], [-4.07, 2.35, 12.34], [-2.03, 1.17, 14.19], [-4.07, 2.35, 14.85], [-4.07, 0.0, 16.8], [-2.03, 1.17, 18.76], [-4.07, 2.35, 19.42], [-2.03, 1.17, 21.26], [-4.07, 2.35, 21.93], [-4.07, 0.0, 23.88], [-2.03, 1.17, 25.83], [-4.07, 2.35, 26.5], [-2.03, 1.17, 28.34], [-4.07, 2.35, 29.01], [-4.08, -0.0, 30.95], [-2.03, 1.18, 32.99], [-4.07, 2.35, 33.35], [-4.07, -2.35, 7.33], [-0.0, 2.35, 7.68], [-0.0, 0.0, 9.74], [-4.07, -2.35, 11.68], [0.0, 2.35, 12.34], [-4.07, -2.35, 14.19], [0.0, 2.35, 14.85], [0.0, 0.0, 16.8], [-4.07, -2.35, 18.76], [0.0, 2.35, 19.42], [-4.07, -2.35, 21.26], [0.0, 2.35, 21.93], [0.0, 0.0, 23.88], [-4.07, -2.35, 25.83], [0.0, 2.35, 26.5], [-4.07, -2.35, 28.34], [0.0, 2.35, 29.0], [0.0, 0.01, 30.95], [-4.07, -2.35, 32.99], [0.0, 2.35, 33.45], [-0.0, 4.7, 7.33], [-2.04, -1.17, 7.68], [-2.04, 3.52, 9.74], [-0.0, 4.7, 11.68], [-2.03, 5.87, 12.34], [0.0, 4.7, 14.19], [-2.03, 5.87, 14.85], [-2.03, 3.52, 16.8], [0.0, 4.7, 18.76], [-2.03, 5.87, 19.42], [0.0, 4.7, 21.26], [-2.03, 5.87, 21.93], [-2.03, 3.52, 23.88], [0.0, 4.7, 25.83], [-2.03, 5.87, 26.5], [0.0, 4.7, 28.34], [-2.03, 5.87, 29.01], [-2.03, 3.52, 30.95], [-6.1, 1.17, 32.99], [-2.03, 5.87, 33.35], [-6.1, 2.41, 56.73], [-5.09, 0.65, 55.63], [-5.08, 0.65, 53.19], [-6.1, 2.41, 52.09], [-5.08, 0.65, 48.9], [-6.1, 2.41, 47.8], [-6.1, 2.41, 45.36], [-5.08, 0.65, 44.26], [-6.1, 2.41, 41.07], [-5.09, 0.64, 39.97], [-5.1, 0.65, 37.53], [-0.0, 5.95, 36.44], [-6.1, -1.12, 56.73], [-5.09, -2.88, 55.63], [-5.08, -2.88, 53.19], [-6.1, -1.11, 52.09], [-5.08, -2.88, 48.9], [-6.1, -1.12, 47.8], [-6.1, -1.11, 45.36], [-5.08, -2.88, 44.26], [-6.1, -1.12, 41.07], [-5.08, -2.87, 39.97], [-5.07, -2.87, 37.54], [0.0, 2.4, 36.41], [-3.05, 4.17, 56.73], [-2.03, 2.41, 55.63], [-2.03, 2.41, 53.19], [-3.04, 4.17, 52.09], [-2.03, 2.41, 48.9], [-3.04, 4.17, 47.8], [-3.05, 4.17, 45.36], [-2.03, 2.41, 44.26], [-3.05, 4.17, 41.07], [-2.03, 2.4, 39.97], [-2.03, 2.39, 37.54], [-3.03, 4.16, 36.45], [-3.05, 0.65, 56.73], [-2.03, -1.12, 55.63], [-2.03, -1.12, 53.19], [-3.04, 0.65, 52.09], [-2.03, -1.12, 48.9], [-3.04, 0.65, 47.8], [-3.05, 0.65, 45.36], [-2.03, -1.11, 44.26], [-3.05, 0.64, 41.07], [-2.03, -1.12, 39.98], [-2.03, -1.12, 37.56], [-3.06, 0.63, 36.45]], "largest_force_eV_per_A": 0.03}, "run_times": ["structure search with the learned potential PET-MAD and D3 (108 atoms): 92 s on 16 vCPUs (Intel Xeon).", "r²SCAN+rVV10 potentials and edges of a bulk crystal in our DFT code, 2 runs (5 to 8 atoms): 5 s each on 16 vCPUs (AMD EPYC).", "HSE06 band edges of a bulk crystal in our DFT code, 2 runs (5 to 8 atoms): 5 to 10 s each on 16 vCPUs (AMD EPYC, Intel Xeon).", "r²SCAN+rVV10 relaxation of a slab in our DFT code, 3 runs (48 to 108 atoms): 34 to 769 s each on 16 vCPUs (AMD EPYC, Intel Xeon).", "r²SCAN+rVV10 single point of a slab in our DFT code, 3 runs (48 to 108 atoms): 36 to 319 s each on 16 vCPUs (AMD EPYC, Intel Xeon)."]}